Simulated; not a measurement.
{"series": "The size of Os on a site of Al in crystals with a gap, at the charge 0", "what_changes": "the host", "about": "These values are gathered from the members' own records, and the series may have further members that aren't given here. A pair of members is compared in the methods that have both. The methods disagree on it if two put it in opposite orders, each by more than any stated margin, and it's otherwise too close to tell if one is within that margin. Signs are counted likewise. A percentage is null where the mean size is within the margin. Agreement between methods doesn't show that they're right.", "quantities": [{"quantity": "the relaxation volume, in Å³", "methods_and_checks": ["Plane-wave PAW DFT, from supercells' stresses, with each method on its own lattice. Against measurements, and as a share of their mean size, HSE06 missed the volumes of 12 dopants in Si, Ge, GaAs and diamond by 20% on average, the pressure shifts of 16 levels in Si, Ge, GaAs and InP by 19%, and the traceless dipoles of 6 defects in Si and diamond by 26%, with every clear sign right. Most of those levels' shifts are largely the band's own. No other host was checked, and so no oxide or nitride."], "members": [{"member": "wurtzite AlN", "HSE06": 4.4, "DD-r²SCAN": 4.7, "r²SCAN": 4.7}, {"member": "α-Al2O3", "HSE06": 7.5, "DD-r²SCAN": 7.7, "r²SCAN": 7.7}], "agreement": {"margin": 0.7, "all methods": {"on_each_member's_sign": {"agree": 2, "disagree": 0}, "on_each_pair's_order": {"agree": 1, "disagree": 0}}, "DD-r²SCAN against HSE06": {"on_each_member's_sign": {"agree": 2, "disagree": 0}, "on_each_pair's_order": {"agree": 1, "disagree": 0}, "mean_difference": 0.25, "mean_absolute_difference_as_percent_of_the_mean_size": 4.2, "mean_absolute_difference_in_changes_between_members_as_percent_of_their_mean_size": 3.2}, "r²SCAN against HSE06": {"on_each_member's_sign": {"agree": 2, "disagree": 0}, "on_each_pair's_order": {"agree": 1, "disagree": 0}, "mean_difference": 0.25, "mean_absolute_difference_as_percent_of_the_mean_size": 4.2, "mean_absolute_difference_in_changes_between_members_as_percent_of_their_mean_size": 3.2}}}]}